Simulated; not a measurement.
{"formula": "YNi3Al2", "space_group": "P6/mmm", "property": "orbital make-up of the electronic states", "method": {"name": "r²SCAN, with Löwdin's projections of the states", "program": "our DFT code", "known_error": "In our tests on 61 crystals, our DFT code and VASP agreed within 0.05 eV on a centre and 1 point on a share nine times in ten, but another choice of orbitals often changes a share by 10 to 60% of itself, and typically moves a centre by 0.1 eV, or by 0.3 for an early metal's d and 0.7 for a metal's p."}, "notes": ["Our DFT code projects the states on free atoms' orbitals, made orthogonal by Löwdin's method, and our own script averages over energy, so counts and shares are approximate.", "A shell's centre is the mean energy of the middle 80% of its filled states, over all its element's atoms, and its marks are the means around their 10% and 90% points. Its count includes its share of the bonds, so a formally empty shell has one too.", "Energies are from the Fermi level, and states are counted down to −12 eV, or −17 for Y 4d and Al 3p. A shell may have gaps between its marks, so its centre is a mean and needn't be a level. Weight in a distant band can pull a mark far out, and the centre too.", "Densities of states are of both spins, and are converged to about 5%, except beside narrow peaks and in dips. Those at the Fermi level are averaged over about 0.1 eV, so beside a steep edge they take in its tail.", "The rest of the states lies in shells that aren't named, such as most elements' outer s, or in no orbital, as between the atoms. Most metals' empty p shells aren't projected on, so their neighbours' counts and shares take in part of that weight.", "The d shell of Y is wide enough to take in part of the neighbours' states, so its weight in the filled states and at the Fermi level can be too high."], "structure": {"cell": {"a": 8.884, "c": 3.881}, "sites": [["Y", "1a", 0, 0, 0], ["Y", "2d", "1/3", "2/3", 0.5], ["Ni", "3f", 0.5, 0, 0], ["Ni", "6l", 0.1795, 0.359, 0], ["Al", "6k", 0.3168, 0, 0.5]], "relaxed_in": "r²SCAN", "starting_structure": "a guess, made by putting other elements into another crystal's structure, and relaxing or resizing it with learned potentials"}, "values": {"filled_shells": {"Y 4d": {"electrons_per_atom": 2.1, "centre_eV": -2.83, "lower_mark_eV": -6.2, "upper_mark_eV": -0.6}, "Ni 3d": {"electrons_per_atom": 8.9, "centre_eV": -2.22, "lower_mark_eV": -3.6, "upper_mark_eV": -1.1}, "Al 3p": {"electrons_per_atom": 2.4, "centre_eV": -3.54, "lower_mark_eV": -6.7, "upper_mark_eV": -0.8}}, "states_at_the_fermi_level_per_eV_per_atom": 0.49, "mean_states_per_eV_per_atom_in_ranges_from_the_fermi_level": {"−1.5 to 0 eV": 0.94, "−0.3 to 0 eV": 0.38, "0 to 0.3 eV": 0.55, "0 to 1.5 eV": 0.57}, "shares_at_the_fermi_level_percent": {"Ni 3d": 41, "Al 3p": 24, "Y 4d": 19, "the rest": 16}, "states_at_the_fermi_level_per_eV_per_atom_of_its_element": {"Y 4d": 0.57, "Ni 3d": 0.4, "Al 3p": 0.36}}, "ground_state": {"method": "r²SCAN", "program": "our DFT code", "energy_above_hull_meV_per_atom": 0, "magnetic_order": "none"}, "notes_on_the_results": {"notes": ["Within 1.5 eV of the Fermi level the density of states, per eV and atom and averaged over about 0.1 eV, is highest (2.55) at −1.40 eV. Within 1.5 eV of the Fermi level it is lowest (0.36) at −0.20 eV."]}, "run_times": {"this_property": ["Our DFT code, r²SCAN single point with density of states (18 atoms, 225 k-points, 1,377-point k-mesh for the density of states): 60 s on 16 vCPUs (Intel Xeon)."]}}